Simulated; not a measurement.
{"formula": "La4Si2Sb", "space_group": "I-42d", "property": "plasma frequency and Fermi velocity", "method": {"name": "r²SCAN", "program": "The DFT code and BoltzTraP2 26.3.1", "known_error": "In our tests on 28 metals, its plasma frequencies missed the measured ones by 13% in the median and were mostly too high, most of all in the magnets Fe and FeSn, at 1.7 and 2.6 times the measured."}, "notes": ["BoltzTraP2 interpolated the bands from 59 irreducible k-points. The sums over the Fermi surface are at 300 K, without spin–orbit coupling. The plasma frequency is Drude's, unscreened. All electrons are taken to have one mean free path λ, which isn't calculated. Correlations that make electrons heavier are left out."], "structure": {"cell": {"a": 9.499, "c": 9.429}, "sites": [["La", "16e", 0.0683, 0.175, 0.316], ["Si", "8d", 0.3728, 0.25, 0.125], ["Sb", "4a", 0, 0, 0]], "relaxed_in": "r²SCAN", "starting_structure": "a guess, made by putting other elements into another crystal's structure, and relaxing or resizing it with learned potentials"}, "values": {"plasma_frequency_eV": 1.74, "rms_fermi_velocity_1e5_m_per_s": 1.92, "resistivity_times_mean_free_path_1e-16_ohm_m2": 34.2, "lowest_plasma_frequency_eV": 1.35, "highest_plasma_frequency_eV": 2.33, "resistivity_times_mean_free_path_along_best_axis_1e-16_ohm_m2": 20.6, "resistivity_times_mean_free_path_along_worst_axis_1e-16_ohm_m2": 50.9}, "ground_state": {"method": "r²SCAN", "program": "dft", "energy_above_hull_meV_per_atom": 9, "magnetic_order": "none"}, "notes_on_the_results": {"notes": ["The plasma frequency is 1.35 eV in the ab plane and 2.33 along c, with a root mean square of 1.74. On their own k-mesh, these sums have 0.95 states per eV and atom at the Fermi level.", "The resistivity times λ is 50.9 × 10⁻¹⁶ Ω m² in the ab plane and 20.6 along c, with a harmonic mean of 34.2."]}, "run_times": {"this_property": ["r²SCAN single point with band energies, 3 runs (14 atoms, 5×5×5 k-mesh): from 20 s (bands at 27 k-points) to 77 s (bands at 320 k-points) on 16 vCPUs (AMD EPYC), summing to 2.1 min.", "BoltzTraP2, band interpolation and Boltzmann transport, 2 runs (14 atoms, 8 bands): 3 s (27 irreducible k-points) and 3 s (59 irreducible k-points) on 4 vCPUs (AMD EPYC).", "Together these used 34 vCPU-minutes."]}}